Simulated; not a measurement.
{"material": "amorphous Si₆₇Al₂₅La₈ oxynitride with 11% N", "family": "silicate, aluminate and oxynitride glasses", "design": {"Al": 25, "Mg": 0, "Sr": 0, "La": 8, "Y": 0, "Sc": 0, "Ta": 0, "Ti": 0, "nitrogen": 11}, "nominal_atomic_percent": {"Si": 24.46, "Al": 9.13, "La": 2.92, "O": 56.51, "N": 6.98}, "method": "One small cell of this glass, which a learned potential quenched from the melt. r²SCAN in the DFT code relaxed the atoms without spin, in a cell whose volume the potential had set, and HSE06 was run on the result. A gap lies between a cell's highest filled and lowest empty levels at Γ, so tail and defect states count. The formation energy is from the elements' crystals and O₂ and N₂ molecules, with no correction. The quench is many orders of magnitude faster than any real melt's, and the glass has no hydrogen or pores, so a deposited film may be denser or lighter. This composition may crystallise, unmix or lose nitrogen when it is really melted.", "check_against_measurements": "None of these values has been checked against measurements.", "atoms_in_the_cell": {"Al": 8, "La": 2, "N": 6, "O": 46, "Si": 20}, "shows_crystalline_order": false, "formation_energy_ev_per_atom": -2.752, "r2scan_gap_ev": 3.218, "hse06_gap_ev": 4.947, "relaxation": {"converged": true, "steps": 6, "energy_change_ev": -0.093, "largest_force_left_ev_per_angstrom": 0.032}, "structure_from_the_learned_potential": {"cubic_cell_side_angstrom": 10.363, "positions_angstrom": {"Al": [[5.714, 0.271, 5.478], [5.922, 9.213, 8.302], [4.068, 4.062, 8.342], [0.686, 8.539, 3.587], [4.396, 2.508, 6.016], [8.871, 4.854, 0.675], [2.548, 9.8, 6.119], [9.36, 2.089, 6.898]], "La": [[0.083, 1.106, 3.729], [9.001, 5.336, 4.02]], "N": [[2.461, 0.171, 7.899], [4.944, 10.08, 9.64], [9.906, 7.066, 7.582], [8.167, 3.512, 6.328], [9.191, 3.11, 0.122], [2.239, 7.874, 6.622]], "O": [[3.133, 6.018, 4.187], [1.071, 6.421, 10.06], [6.183, 9.522, 1.591], [1.382, 2.546, 9.27], [1.257, 7.423, 2.314], [7.201, 1.116, 0.009], [1.348, 5.319, 6.072], [5.438, 3.764, 7.128], [3.461, 3.65, 5.139], [5.763, 6.825, 1.439], [0.745, 1.981, 6.748], [0.143, 0.677, 0.054], [8.038, 7.601, 5.642], [10.158, 5.352, 1.821], [2.293, 5.074, 1.474], [7.709, 5.143, 2.001], [6.114, 10.352, 7.08], [4.096, 3.433, 9.951], [3.621, 5.712, 8.006], [5.773, 5.612, 3.81], [8.391, 3.045, 3.713], [3.239, 2.705, 7.491], [4.195, 8.339, 8.211], [10.139, 8.562, 10.085], [1.327, 4.055, 3.758], [9.373, 9.308, 3.94], [0.889, 2.641, 1.627], [0.712, 9.805, 2.125], [3.308, 2.895, 2.247], [8.783, 1.507, 8.375], [0.229, 7.181, 4.805], [3.958, 0.664, 5.571], [4.83, 8.024, 3.509], [7.126, 3.52, 8.95], [8.86, 6.152, 9.879], [2.326, 9.366, 10.311], [7.332, 5.74, 7.36], [7.481, 7.74, 3.125], [6.774, 9.76, 4.456], [1.502, 9.805, 4.679], [5.431, 4.135, 1.626], [5.06, 1.532, 1.31], [6.084, 2.046, 5.122], [8.727, 1.211, 5.462], [7.317, 8.166, 8.229], [4.761, 6.989, 5.981]], "Si": [[0.778, 9.612, 0.497], [10.083, 7.078, 9.358], [6.042, 8.143, 2.385], [4.459, 2.996, 1.08], [3.385, 9.691, 9.09], [5.839, 0.369, 0.528], [3.639, 7.106, 7.21], [2.358, 4.756, 4.894], [1.953, 3.719, 2.251], [0.299, 2.275, 0.108], [7.697, 2.464, 5.05], [4.615, 6.659, 4.392], [6.14, 5.418, 2.187], [7.037, 4.15, 7.435], [1.914, 1.798, 7.893], [8.023, 2.266, 9.559], [1.12, 6.194, 1.322], [7.956, 8.696, 4.393], [8.134, 7.172, 7.262], [0.842, 6.936, 6.322]]}}, "structure_relaxed_by_dft": {"cubic_cell_side_angstrom": 10.363, "positions_angstrom": {"Al": [[5.725, 0.276, 5.487], [5.947, 9.239, 8.295], [4.047, 4.057, 8.358], [0.703, 8.521, 3.584], [4.389, 2.496, 6.031], [8.861, 4.863, 0.637], [2.534, 9.797, 6.14], [9.345, 2.028, 6.906]], "La": [[0.081, 1.087, 3.727], [9.037, 5.335, 3.951]], "N": [[2.453, 0.17, 7.901], [4.946, 10.103, 9.635], [9.909, 7.077, 7.575], [8.148, 3.452, 6.376], [9.181, 3.11, 0.126], [2.254, 7.861, 6.607]], "O": [[3.149, 6.018, 4.206], [1.066, 6.432, 10.036], [6.162, 9.538, 1.605], [1.348, 2.538, 9.261], [1.258, 7.381, 2.325], [7.177, 1.129, 0.021], [1.361, 5.313, 6.08], [5.427, 3.751, 7.15], [3.45, 3.638, 5.138], [5.746, 6.842, 1.442], [0.734, 1.945, 6.733], [0.134, 0.685, 0.101], [8.029, 7.588, 5.634], [10.165, 5.334, 1.771], [2.305, 5.084, 1.441], [7.712, 5.173, 1.98], [6.149, 0.029, 7.088], [4.075, 3.398, 9.961], [3.623, 5.717, 8.012], [5.776, 5.614, 3.792], [8.394, 3.071, 3.727], [3.212, 2.71, 7.491], [4.208, 8.368, 8.184], [10.135, 8.565, 10.099], [1.332, 4.079, 3.75], [9.378, 9.282, 3.934], [0.903, 2.659, 1.622], [0.739, 9.774, 2.132], [3.318, 2.943, 2.272], [8.781, 1.478, 8.398], [0.251, 7.176, 4.807], [3.965, 0.646, 5.589], [4.83, 8.027, 3.522], [7.136, 3.529, 8.972], [8.851, 6.174, 9.859], [2.319, 9.374, 10.308], [7.323, 5.734, 7.357], [7.474, 7.745, 3.119], [6.776, 9.755, 4.462], [1.501, 9.798, 4.69], [5.475, 4.14, 1.581], [5.038, 1.531, 1.343], [6.091, 2.043, 5.116], [8.742, 1.207, 5.42], [7.322, 8.167, 8.208], [4.789, 6.997, 5.985]], "Si": [[0.774, 9.614, 0.499], [10.076, 7.095, 9.353], [6.034, 8.152, 2.39], [4.456, 3.005, 1.101], [3.385, 9.692, 9.092], [5.816, 0.386, 0.538], [3.657, 7.111, 7.214], [2.366, 4.759, 4.902], [1.95, 3.743, 2.241], [0.286, 2.278, 0.116], [7.7, 2.465, 5.059], [4.629, 6.659, 4.402], [6.131, 5.436, 2.171], [7.029, 4.142, 7.452], [1.897, 1.788, 7.895], [8.016, 2.259, 9.567], [1.13, 6.196, 1.292], [7.952, 8.688, 4.396], [8.129, 7.166, 7.253], [0.849, 6.932, 6.323]]}}, "run_times": ["a learned potential's quench at 7 K/ps in LAMMPS, 4 melts to a run, 4 runs (400 atoms): 2,613 to 4,106 s each on 4 vCPUs (AMD EPYC).", "a learned potential's quench of 6 small cells in LAMMPS (82 atoms): 188 s on 4 vCPUs (AMD EPYC).", "r²SCAN relaxation, 6 runs (77 to 82 atoms): 41 to 92 s each on 16 vCPUs (Intel Xeon).", "r²SCAN single point, 6 runs (77 to 82 atoms): 8 to 21 s each on 16 vCPUs (Intel Xeon).", "HSE06 single point, 6 runs (77 to 82 atoms): 20 to 44 s each on 16 vCPUs (Intel Xeon)."]}